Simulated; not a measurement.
{"formula": "La4NiGa", "space_group": "C2/c", "property": "plasma frequency and Fermi velocity", "method": {"name": "r²SCAN", "program": "The DFT code and BoltzTraP2 26.3.1", "known_error": "In our tests on 28 metals, its plasma frequencies missed the measured ones by 13% in the median and were mostly too high, most of all in the magnets Fe and FeSn, at 1.7 and 2.6 times the measured."}, "notes": ["BoltzTraP2 interpolated the bands from 3431 irreducible k-points. The sums over the Fermi surface are at 300 K, without spin–orbit coupling. The plasma frequency is Drude's, unscreened. All electrons are taken to have one mean free path λ, which isn't calculated. Correlations that make electrons heavier are left out."], "values": {"plasma_frequency_eV": 2.31, "rms_fermi_velocity_1e5_m_per_s": 2.72, "resistivity_times_mean_free_path_1e-16_ohm_m2": 26.6, "lowest_plasma_frequency_eV": 2.09, "highest_plasma_frequency_eV": 2.58, "resistivity_times_mean_free_path_along_best_axis_1e-16_ohm_m2": 21.4, "resistivity_times_mean_free_path_along_worst_axis_1e-16_ohm_m2": 30.8}, "structure": {"cell": {"a": 8.98, "b": 14.266, "c": 6.395, "beta": 120.64}, "sites": [["La", "8f", 0.1223, 0.1916, 0.0836], ["La", "8f", 0.2282, 0.4348, 0.3253], ["Ni", "4e", 0, 0.0079, 0.25], ["Ga", "4e", 0, 0.621, 0.25]], "relaxed_in": "r²SCAN", "starting_structure": "a guess, made by putting other elements into a known structure and scaling its cell"}, "ground_state": {"method": "r²SCAN", "program": "dft", "energy_above_hull_meV_per_atom": 47, "magnetic_order": "none"}, "notes_on_the_results": {"notes": ["The plasma frequency is 2.58 eV at 2° from c, 2.21 at 2° from the normal to the bc plane and 2.09 along b, with a root mean square of 2.31. On their own k-mesh, these sums have 0.81 states per eV and atom at the Fermi level.", "The resistivity times λ is 21.4 × 10⁻¹⁶ Ω m² at 7° from c, 29.6 at 7° from the normal to the bc plane and 30.8 along b, with a harmonic mean of 26.6."]}, "run_times": {"this_property": ["r²SCAN single point with band energies, 11 runs (12 atoms, 150 k-points): from 11 s (bands at 77 k-points) to 2.6 min (bands at 1,144 k-points) on 16 vCPUs, summing to 10 min.", "BoltzTraP2, band interpolation and Boltzmann transport, 4 runs (12 atoms, 9 bands): from 3 s (77 irreducible k-points) to 8 s (1,294 irreducible k-points) on 4 vCPUs (AMD EPYC), summing to 18 s.", "BoltzTraP2, band interpolation and Boltzmann transport (12 atoms, 9 bands, 3,431 irreducible k-points): 30 s on 32 vCPUs (AMD EPYC).", "Together these used 3.0 vCPU-hours."]}}